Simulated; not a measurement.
{"formula": "Sr3Al4O9", "space_group": "P-1", "property": "pair of antisites", "of": {"defect": "Al and Sr on each other's sites", "charge": 0}, "method": {"name": "r²SCAN supercell, relaxed in a fixed cell", "program": "dft", "known_error": "It wasn't checked against measurement; in our tests larger cells changed it by up to 0.52 eV, and may change it by more where the two atoms aren't neighbours or leave their sites."}, "notes": ["Two nearby atoms of unlike elements, from among Al and Sr, were exchanged in a supercell of 96 atoms that repeats every 11.6 Å, and all atoms were relaxed in the fixed cell.", "Only the neutral defect was calculated, though in a crystal with a gap a charged one may cost less.", "An element's sites are numbered in the order in which the structure lists them.", "The remaining notes are on the crystal's structure and ground state.", "The gap in r²SCAN is typically 20 to 30% too narrow, by our tests."], "values": {"energy_to_exchange_two_nearby_atoms_eV": 3.54}, "structure": {"cell": {"a": 6.631, "b": 7.902, "c": 9.542, "alpha": 84.87, "beta": 73.1, "gamma": 73.84}, "sites": [["Sr", "2i", 0.0526, 0.0564, 0.1901], ["Sr", "2i", 0.1812, 0.5686, 0.1693], ["Sr", "2i", 0.3081, 0.2129, 0.4568], ["Al", "2i", 0.2556, 0.7386, 0.4395], ["Al", "2i", 0.3306, 0.5546, 0.7354], ["Al", "2i", 0.3986, 0.1757, 0.8008], ["Al", "2i", 0.4335, 0.8121, 0.9189], ["O", "2i", 0.0265, 0.8097, 0.3748], ["O", "2i", 0.2056, 0.7211, 0.6301], ["O", "2i", 0.2137, 0.3771, 0.7786], ["O", "2i", 0.2586, 0.0194, 0.8881], ["O", "2i", 0.297, 0.6557, 0.901], ["O", "2i", 0.3024, 0.2384, 0.1959], ["O", "2i", 0.3904, 0.5237, 0.3621], ["O", "2i", 0.4152, 0.8036, 0.1064], ["O", "2i", 0.4347, 0.8818, 0.3816]], "relaxed_in": "r²SCAN", "starting_structure": "a guess, made by putting other elements into another crystal's structure, and relaxing or resizing it with learned potentials"}, "ground_state": {"method": "r²SCAN", "program": "dft", "energy_above_hull_meV_per_atom": 0, "magnetic_order": "none"}, "notes_on_the_results": {"notes": ["The cheapest pair is Al3–Sr3 (3.48 Å), whose exchange takes 3.54 eV.", "The mean distance to the atoms that were nearest to each site goes from 1.77 to 2.34 Å with Sr on Al3's site (4 O, which end at 2.28 to 2.47 Å) and from 2.50 to 1.81 Å with Al on Sr3's site (4 O). The distances that shorten by 0.4 Å or more, to under 3.6 Å, are 1 Al–O from 2.37 to 1.78 Å, 3 Al–O from 2.55 to 1.82 Å, 2 O–Sr from 3.29 to 2.79 Å, 1 Al–Sr from 3.89 to 3.47 Å, 1 O–Sr from 3.89 to 3.15 Å, 1 O–Sr from 3.62 to 3.18 Å and 14 more, which may include new bonds. In all, 1 Al and 4 O move by 0.7 to 1.2 Å.", "The crystal's gap in r²SCAN is 4.53 eV, and the swap leaves 4.0 electrons in it, about 0.4 eV above the valence band. Further filled levels lie up to about 0.2 eV above the valence band.", "A learned potential (PET-OMat) gave DFT its first guesses, and found no other low minimum by pushing the atoms around this pair, leaving aside any in which it goes back. Also relaxed: Al1–Sr3 (3.44 Å), at the same energy; Al3–Sr3 (3.81 Å), 0.05 eV higher; Al1–Sr3 (3.50 Å), 0.23 eV higher; Al3–Sr1 (3.90 Å), 0.35 eV higher; Al3–Sr2 (3.95 Å), 0.51 eV higher; Al3–Sr1 (3.61 Å), 0.76 eV higher. Further pairs were relaxed only with that potential, which puts Al1–Sr1 (3.78 Å), Al3–Sr2 (3.75 Å), Al2–Sr2 (3.97 Å) and 14 more higher, though it can misrank them."]}, "run_times": {"this_property": ["The learned potential PET-OMat, relaxations of a supercell with an antisite pair (96 atoms, 24 defect positions): 2.3 min on 16 vCPUs (Intel Xeon).", "r²SCAN relaxation in a fixed cell, 8 runs (96 atoms, 8 k-points): from 44 s (5 steps) to 63 s (6 steps) on 16 vCPUs (AMD EPYC), summing to 7.1 min.", "r²SCAN single point, 19 runs: from 6 s (32 atoms, 24 k-points) to 82 s (96 atoms, 8 k-points, spin-polarised) on 16 vCPUs (AMD EPYC), summing to 18 min.", "Together these used 7.3 vCPU-hours.", "Its runs, timed or not, include those on the perfect crystal."]}}